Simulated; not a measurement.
{"formula": "TiFe", "space_group": "Pm-3m", "property": "plasma frequency and Fermi velocity", "method": {"name": "r²SCAN", "program": "The DFT code and BoltzTraP2 26.3.1", "known_error": "In our tests on 28 metals, its plasma frequencies missed the measured ones by 13% in the median and were mostly too high, most of all in the magnets Fe and FeSn, at 1.7 and 2.6 times the measured."}, "notes": ["BoltzTraP2 interpolated the bands from 280 irreducible k-points. The sums over the Fermi surface are at 300 K, without spin–orbit coupling. The plasma frequency is Drude's, unscreened. All electrons are taken to have one mean free path λ, which isn't calculated. Correlations that make electrons heavier are left out."], "values": {"plasma_frequency_eV": 3.72, "rms_fermi_velocity_1e5_m_per_s": 5.99, "resistivity_times_mean_free_path_1e-16_ohm_m2": 21.6}, "structure": {"cell": {"a": 2.938}, "sites": [["Ti", "1a", 0, 0, 0], ["Fe", "1b", 0.5, 0.5, 0.5]], "relaxed_in": "r²SCAN", "starting_structure": "a guess, made by putting other elements into another crystal's structure, and relaxing or resizing it with learned potentials"}, "ground_state": {"method": "r²SCAN", "program": "dft", "energy_above_hull_meV_per_atom": 0, "magnetic_order": "none"}, "notes_on_the_results": {"notes": ["On their own k-mesh, these sums have 0.19 states per eV and atom at the Fermi level.", "The remaining notes are on the crystal's structure and ground state.", "The crystal's relaxation began in space group Cmcm with 4 atoms in the primitive cell, and ended within 0.03 Å of the higher symmetry of space group Pm-3m."]}, "run_times": {"this_property": ["r²SCAN single point with band energies, 3 runs (2 atoms, 13×13×13 k-mesh): from 13 s (bands at 110 k-points) to 20 s (bands at 320 k-points) on 4 vCPUs (Intel Xeon), summing to 47 s.", "BoltzTraP2, band interpolation and Boltzmann transport, 2 runs (2 atoms, 4 bands): 11 s (110 irreducible k-points) and 14 s (280 irreducible k-points) on 4 vCPUs (Intel Xeon).", "Together these used 4.8 vCPU-minutes."]}}